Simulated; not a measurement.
{"formula": "LaRh3In2", "space_group": "P6/mmm", "property": "orbital make-up of the electronic states", "method": {"name": "r²SCAN, with Löwdin's projections of the states", "program": "our DFT code", "known_error": "In our tests on 61 crystals, our DFT code and VASP agreed within 0.05 eV on a centre and 1 point on a share nine times in ten, but another choice of orbitals often changes a share by 10 to 60% of itself, and typically moves a centre by 0.1 eV, or by 0.3 for an early metal's d and 0.7 for a metal's p."}, "notes": ["Our DFT code projects the states on free atoms' orbitals, made orthogonal by Löwdin's method, and our own script averages over energy, so counts and shares are approximate.", "A shell's centre is the mean energy of the middle 80% of its filled states, over all its element's atoms, and its marks are the means around their 10% and 90% points. Its count includes its share of the bonds, so a formally empty shell has one too.", "Energies are from the Fermi level, and states are counted down to −12 eV, or −17 for La 5d, In 5s and In 5p. A shell may have gaps between its marks, so its centre is a mean and needn't be a level. Weight in a distant band can pull a mark far out, and the centre too.", "Densities of states are of both spins, and are converged to about 5%, except beside narrow peaks and in dips. Those at the Fermi level are averaged over about 0.1 eV, so beside a steep edge they take in its tail.", "The rest of the states lies in shells that aren't named, such as most elements' outer s, or in no orbital, as between the atoms. Most metals' empty p shells aren't projected on, so their neighbours' counts and shares take in part of that weight.", "The d shell of La is wide enough to take in part of the neighbours' states, so its weight in the filled states and at the Fermi level can be too high.", "The f shell of La is empty in the free atom, so its count is mixed in from other states, and its weight in the filled states and at the Fermi level depends much on the projection.", "These states are calculated without spin–orbit coupling, which would split In 5p."], "caution": "The crystal's structure or ground state is in some doubt; see the notes after the results.", "values": {"filled_shells": {"La 5d": {"electrons_per_atom": 2.0, "centre_eV": -2.82, "lower_mark_eV": -5.1, "upper_mark_eV": -1.0}, "La 4f": {"electrons_per_atom": 0.3, "centre_eV": -1.84, "lower_mark_eV": -3.4, "upper_mark_eV": -0.8}, "Rh 4d": {"electrons_per_atom": 8.4, "centre_eV": -2.23, "lower_mark_eV": -3.9, "upper_mark_eV": -0.9}, "In 5s": {"electrons_per_atom": 1.1, "centre_eV": -6.11, "lower_mark_eV": -7.7, "upper_mark_eV": -2.5}, "In 5p": {"electrons_per_atom": 2.0, "centre_eV": -3.04, "lower_mark_eV": -6.0, "upper_mark_eV": -0.7}}, "states_at_the_fermi_level_per_eV_per_atom": 0.59, "mean_states_per_eV_per_atom_in_ranges_from_the_fermi_level": {"−1.5 to 0 eV": 1.04, "−0.3 to 0 eV": 0.54, "0 to 0.3 eV": 0.58, "0 to 1.5 eV": 0.43}, "shares_at_the_fermi_level_percent": {"Rh 4d": 48, "In 5p": 30, "La 5d": 8, "In 5s": 2, "La 4f": 1, "the rest": 10}, "states_at_the_fermi_level_per_eV_per_atom_of_its_element": {"La 5d": 0.3, "La 4f": 0.04, "Rh 4d": 0.56, "In 5s": 0.036, "In 5p": 0.53}}, "structure": {"cell": {"a": 5.747, "c": 4.345}, "sites": [["La", "1a", 0, 0, 0], ["Rh", "3f", 0.5, 0, 0], ["In", "2d", "1/3", "2/3", 0.5]], "relaxed_in": "r²SCAN", "starting_structure": "a guess, made by putting other elements into another crystal's structure, and relaxing or resizing it with learned potentials"}, "ground_state": {"method": "r²SCAN", "program": "our DFT code", "energy_above_hull_meV_per_atom": 0, "magnetic_order": "none"}, "notes_on_the_results": {"notes": ["Within 1.5 eV of the Fermi level the density of states, per eV and atom and averaged over about 0.1 eV, is highest (1.76) at the lower end of that range. Within 1.5 eV of the Fermi level it is lowest (0.28) at +0.85 eV.", "The remaining notes are on the crystal's structure and ground state.", "Learned potentials relaxed some other structures of this formula and put them higher, and DFT didn't calculate them, so one may still be lower."]}, "run_times": {"this_property": ["Our DFT code, r²SCAN single point with density of states (6 atoms, 392 k-points, 2,535-point k-mesh for the density of states): 33 s on 4 vCPUs (AMD EPYC)."]}}